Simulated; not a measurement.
{"formula": "Y2VB6", "space_group": "P6/mmm", "property": "Bader charges", "method": {"name": "r²SCAN, with Bader's analysis of the density", "program": "our DFT code", "known_error": "In our tests on over 100 crystals, our DFT code's and VASP's mean charges of an element differed by 0.01 e in the median, and by about 0.3 e at most, in perchlorates, where our DFT code's match a calculation with all the electrons."}, "notes": ["A Bader charge is not an oxidation state: in a salt it's usually smaller, and in an alloy it also counts how the atoms share the space.", "Our own script averages the atoms' charges, and gives any maximum of the density on a bond between two like atoms of a non-metal or metalloid to those atoms.", "Electrons between the atoms, as in an electride, count as an atom's unless the density has a maximum there.", "The remaining notes are on the crystal's structure and ground state.", "r²SCAN can give a metal moments that are too large, or that the real one lacks, and can choose the wrong order."], "structure": {"cell": {"a": 5.533, "c": 3.626}, "sites": [["Y", "2c", "1/3", "2/3", 0], ["V", "1a", 0, 0, 0], ["B", "6k", 0.3156, 0, 0.5]], "relaxed_in": "r²SCAN", "starting_structure": "a guess, made by putting other elements into a known structure and scaling its cell"}, "values": {"mean_charges_e": {"Y": 1.62, "V": 1.19, "B": -0.74}, "mean_basin_volumes_Å3": {"Y": 12.5, "V": 10.6, "B": 10.1}}, "ground_state": {"method": "r²SCAN", "program": "our DFT code", "energy_above_hull_meV_per_atom": 105, "magnetic_order": "antiferromagnetic"}, "run_times": {"this_property": ["Our DFT code, r²SCAN single point with Bader charges (18 atoms, 567 k-points, spin-polarised): 16 s on 16 vCPUs (AMD EPYC)."]}}